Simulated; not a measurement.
{"property": "nucleation of a metal on a surface: a small cluster, flat against heaped", "metal": "Cu", "atoms": 4, "substrate": "bare cubic TaN(100), distorted", "series": ["Cu clusters on bare cubic TaN(100), distorted, by the number of atoms", "Clusters of 4 atoms on bare cubic TaN(100), distorted, by the metal", "Clusters of 4 Cu atoms, by the substrate"], "slab": "The slab was cut from the bulk crystal, with 3 atomic layers. The lowest is held at the bulk's places. Its cell has 96 atoms. Real cubic TaN has vacancies. This perfect, thin slab distorts, which in r²SCAN+rVV10 lifts one top N in four and lowers the energy by about 0.17 eV for each top Ta. That pattern is this cell's, not a measured one, and another functional or an adsorbate can change it. ", "method": "Plane-wave PAW DFT, with a dipole correction, a 3×3 k-mesh and 0.15 eV of Gaussian smearing, from which the energies are extrapolated to none. PBEsol (cutoff 510 eV) chose the structures. r²SCAN+rVV10 (510 eV) and RPBE (510 eV) relaxed those again wherever they give a value, with no wider search. All are on r²SCAN+rVV10's lattice. In the DFT code each final energy had a search for lower electronic states with collinear spins, which doesn't try every magnetic order. There is no spin–orbit, zero-point or thermal term, and no vibrations were calculated. The free atom is in each method's lowest state, which needn't be the real atom's.", "search": "The learned potentials PET-MAD-S v1.6.0 and PET-OMat-S v1.0.0 (with D3) and a third one relaxed 450 random, grown and altered starts, and any that split or came within 4.3 Å of its periodic image was dropped. PBEsol at 450 eV on a 2×2 k-mesh shifted off Γ began to relax 19 of their low structures, and went on with 7, of which 3 had the full settings. A potential also chose some of the relaxations' steps, but every structure here ends on DFT's own forces (at most 0.06 eV/Å, or 0.08 in the other relaxed methods). In r²SCAN+rVV10 and RPBE the lone adatom is a lower one, at another site or spin than the one that is printed, from a separate search for its diffusion in the same cell. The clusters had no such search, so that is left out of the agreement on the binding's sign.", "definitions": "A cluster is heaped if an atom sits on top of others, or stands over 1.2 Å above one and clearly further from the slab, so an upright one counts. Any other is called flat, and can be tilted, puckered or even three-dimensional. Either may be a saddle. One under which a bond of the slab has parted counts apart, as reacted. Reactions, alloying and defects weren't searched for. But for their difference, the energies are of the lower of flat and heaped, and a positive binding is a gain.", "known_errors": "This method missed our own marks against measurements. In r²SCAN+rVV10, dimers' binding on metals had a median error of 47% (0.09 eV; always guessing the measured median gives 34%), too strong in 6 of 14, with the right sign in 10 of 11 changes over 0.1 eV. Lone atoms' binding, nearly all on metals, had a median error of 26% (0.53 eV; always guessing the measured median gives 15%), too strong in 21 of 26, with the right sign in 48 of 62 changes over 0.1 eV. Whether the flat cluster of six is the lower gave the observed wetting in 50 of 59 pairs, and wrongly said 'wets' in 9 and 'does not wet' in 0, while guessing that metals alone are wetted gets 50. No nitride, silica or passivated face was among these. A search of twice the effort from another seed, on 25 random pairs of this sort, ended over 0.1 eV lower for 8 of 129 structures and as much higher for 1 (by at most 1.2 eV, or 11% of that one's binding against free atoms). It found 6 forms that the first hadn't, and missed 3. With a denser mesh (and a metal one layer thicker) or a wider sheet, the binding per atom of 12 clusters of four against free atoms moved by at most 0.09 eV (2%). Heaped less flat moved by at most 0.11 eV (10% of its mean size), but for one case whose new search missed the lowest heap, by 2.0 eV.", "doubts": ["Some of these results are doubtful; see the notes after them."], "energies_eV": {"heaped less flat, for the whole cluster (positive if flat is lower)": {"PBEsol": 0.56, "r²SCAN+rVV10": 0.5, "RPBE": 0.43}, "binding per atom, against lone adatoms": {"PBEsol": 0.73, "r²SCAN+rVV10": 0.67, "RPBE": 0.46}, "binding of the last atom, against a lone adatom": {"PBEsol": 1.04, "r²SCAN+rVV10": 1.0, "RPBE": 0.86}, "energy per atom over the bulk metal": {"PBEsol": 0.95, "r²SCAN+rVV10": 1.01, "RPBE": 0.81}, "binding per atom, against free atoms": {"PBEsol": 3.12, "r²SCAN+rVV10": 3.13, "RPBE": 2.23}, "binding against two clusters, of 2 and 2 atoms": {"PBEsol": 1.02, "r²SCAN+rVV10": 0.99, "RPBE": 1.12}}, "agreement_on_the_sign": {"heaped less flat, for the whole cluster (positive if flat is lower)": "all 3 methods agree"}, "structures_in_PBEsol": {"surface_cell_ang": [[12.41, 0.0], [0.0, 12.41]], "flat": {"shape": "planar", "raised_atoms": 0, "distances_between_neighbours_ang": [2.33, 2.43, 2.43, 2.45, 2.45], "each_atom's_nearest_in_the_slab_ang": ["N 2.09", "N 2.65, Ta 2.74, Ta 2.74, N 2.93", "N 2.09", "N 2.63, Ta 2.77, Ta 2.77, N 2.78"], "heights_over_the_clean_slab's_highest_atom_but_H_ang": [1.62, 1.94, 1.62, 1.9], "largest_move_of_a_slab_atom_but_H_ang": 0.22, "bader_charge_e": -0.35, "atoms'_Hirshfeld_moments_muB": [0.0, 0.0, 0.0, 0.0], "moment_of_the_cell_muB": 0.0, "work_function_eV": 3.8, "binding_within_the_cluster_lifted_off_and_frozen_eV": 6.92, "binding_of_that_frozen_cluster_to_the_slab_eV": 5.58, "distance_to_its_periodic_image_ang": 8.2, "atoms_from_its_middle_ang": ["Cu 0.01 -2.12 -0.15", "Cu 1.15 0.00 0.17", "Cu 0.01 2.12 -0.15", "Cu -1.18 0.00 0.13"], "nearest_slab_atoms_ang": ["N 0.03 3.15 -1.97", "N 0.03 -3.15 -1.97", "Ta -1.64 1.57 -2.11", "Ta -1.64 -1.57 -2.11", "N 0.01 0.00 -2.21", "Ta 1.71 -1.46 -2.08", "Ta 1.71 1.46 -2.08", "N -3.12 0.00 -1.86", "N 3.28 0.00 -1.84"]}, "heaped": {"shape": "three-dimensional", "raised_atoms": 1, "distances_between_neighbours_ang": [2.29, 2.32, 2.35, 2.4, 2.51], "each_atom's_nearest_in_the_slab_ang": ["N 1.96", "Ta 3.65", "N 1.91", "N 1.92"], "heights_over_the_clean_slab's_highest_atom_but_H_ang": [1.9, 3.2, 1.52, 1.51], "largest_move_of_a_slab_atom_but_H_ang": 0.21, "bader_charge_e": -0.11, "atoms'_Hirshfeld_moments_muB": [0.0, 0.0, 0.0, 0.0], "moment_of_the_cell_muB": 0.0, "work_function_eV": 3.75, "binding_within_the_cluster_lifted_off_and_frozen_eV": 6.5, "binding_of_that_frozen_cluster_to_the_slab_eV": 5.44, "distance_to_its_periodic_image_ang": 9.9, "atoms_from_its_middle_ang": ["Cu -1.52 -1.05 -0.13", "Cu -0.12 0.32 1.17", "Cu 0.85 -0.89 -0.52", "Cu 0.79 1.62 -0.52"], "nearest_slab_atoms_ang": ["N 0.80 -1.01 -2.42", "N 0.76 2.16 -2.36", "N -2.46 -1.02 -1.85", "Ta 2.48 0.58 -2.37", "Ta -0.87 -2.50 -2.34", "Ta -0.95 0.48 -2.38", "Ta 2.40 -2.63 -2.40", "Ta 2.43 3.62 -2.42", "Ta -0.88 3.75 -2.41"]}}, "lone_adatom": {"binding_against_the_free_atom_eV": {"PBEsol": 2.39, "r²SCAN+rVV10": 2.46, "RPBE": 1.77}, "in_PBEsol": {"each_atom's_nearest_in_the_slab_ang": ["N 2.64, Ta 2.65, Ta 2.66, N 2.70"], "heights_over_the_clean_slab's_highest_atom_but_H_ang": [1.79], "largest_move_of_a_slab_atom_but_H_ang": 0.13, "bader_charge_e": -0.27, "atoms'_Hirshfeld_moments_muB": [0.0], "moment_of_the_cell_muB": 0.0, "work_function_eV": 3.57}}, "free_atom's_unpaired_electrons": {"PBEsol": 1.0, "r²SCAN+rVV10": 1.0, "RPBE": 1.0}, "bulk_metal_cohesive_energy_eV": {"PBEsol": 4.08, "r²SCAN+rVV10": 4.14, "RPBE": 3.04}, "clean_slab_in_PBEsol": {"work_function_eV": 3.39}, "other_runs": "Those of the lone adatom, the clean slab and the other references are in this pair's record of two atoms, and each smaller cluster's in its own.", "notes_on_the_results": {"doubts": ["The clean slab is magnetic in r²SCAN+rVV10, which may be an artefact, and the energies there include whatever of that magnetism the metal quenches."]}, "run_times": ["relaxations with a learned potential, and not DFT, 5 runs (100 atoms): 1 to 25 s each on one shared H100.", "search for a cluster's structures on the learned potential PET-MAD-S v1.6.0 (100 atoms): 492 s on 8 vCPUs (AMD EPYC).", "search for a cluster's structures on the learned potential PET-OMat-S v1.0.0 (100 atoms): 332 s on 8 vCPUs (AMD EPYC).", "PBEsol points of a first look at a cluster, in the DFT code, 12 runs (100 atoms): 106 to 160 s each on 8 vCPUs (AMD EPYC).", "PBEsol points of a first look at a cluster (first steps chosen on PET-MAD-S v1.6.0, corrected to them), in the DFT code, 3 runs (100 atoms): 136 to 170 s each on 8 vCPUs (AMD EPYC).", "PBEsol points of a first look at a cluster (first steps chosen on PET-OMat-S v1.0.0, corrected to them), in the DFT code, 4 runs (100 atoms): 119 to 161 s each on 8 vCPUs (AMD EPYC).", "PBEsol points that relax a cluster, in the DFT code, 4 runs (100 atoms): 135 to 1,135 s each on 8 vCPUs (AMD EPYC).", "PBEsol points that relax a cluster (first steps chosen on PET-MAD-S v1.6.0, corrected to them), in the DFT code (100 atoms): 278 s on 8 vCPUs (AMD EPYC).", "PBEsol points that relax a cluster (first steps chosen on PET-OMat-S v1.0.0, corrected to them), in the DFT code (100 atoms): 403 s on 8 vCPUs (AMD EPYC).", "PBEsol points that relax a cluster, with the search for lower states (first steps chosen on PET-OMat-S v1.0.0, corrected to them), in the DFT code (100 atoms): 677 s on 32 vCPUs (AMD EPYC).", "PBEsol points that relax a cluster, with the search for lower states, in the DFT code (100 atoms): 750 s on 32 vCPUs (Intel Xeon).", "PBEsol points that relax a cluster, with the search for lower states (first steps chosen on PET-MAD-S v1.6.0, corrected to them), in the DFT code (100 atoms): 820 s on 32 vCPUs (Intel Xeon).", "r²SCAN+rVV10 points that relax a cluster, with the search for lower states (first steps chosen on PET-OMat-S v1.0.0, corrected to them), in the DFT code (100 atoms): 3,432 s on 32 vCPUs (AMD EPYC).", "RPBE points that relax a cluster, with the search for lower states (first steps chosen on PET-OMat-S v1.0.0, corrected to them), in the DFT code (100 atoms): 2,731 s on 32 vCPUs (AMD EPYC).", "PBEsol single points of a cluster lifted off its slab, with the search for lower states, in the DFT code, 2 runs (4 atoms): 27 to 34 s each on 8 vCPUs (AMD EPYC).", "r²SCAN+rVV10 points that relax a cluster, with the search for lower states (first steps chosen on PET-MAD-S v1.6.0, corrected to them), in the DFT code (100 atoms): 2,755 s on 32 vCPUs (AMD EPYC).", "RPBE points that relax a cluster, with the search for lower states (first steps chosen on PET-MAD-S v1.6.0, corrected to them), in the DFT code (100 atoms): 1,742 s on 32 vCPUs (AMD EPYC)."]}